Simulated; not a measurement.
{"material": "Fd-3m C(100) on I-42d MgSiAs₂(001)", "family": "junctions of semiconductors and insulators", "design": {"substrate": "MgSiAs2", "film": "C", "fit": 1}, "method": "One abrupt interface between two stoichiometric slabs in vacuum, at 0 K, with the film strained to the substrate. Indices are on the axes of each space group's standard setting. Each crystal was relaxed beforehand in r²SCAN+rVV10 in VASP. The learned potential PET-MAD ranked its faces and endings, and with D3 chose the arrangement, and but for magnetic metals and some other magnets set the film's thinning and inner displacements and each slab's far face, which DFT holds as they are. r²SCAN+rVV10 in our DFT code (PAW, 480 eV, dipole correction) relaxed up to 6 Å on each side of the interface, and the same atoms of each slab alone, for up to three pairs of endings. The values are those of the pair with the highest work of separation less the cost of its two cuts, which is the potential's less what the bare slabs gain in DFT. A bare slab of diamond, Si, Ge or SiC is then run again, as a single point, from parallel and opposed spins on its atoms that lack a fourth neighbour. If that lowers it by over 0.02 J/m², the joined cell is run from the same start. The bare slab is also started with 2 µB on any atom that has only two neighbours, and relaxed from that. A cell that spin lowers by over 0.005 J/m², and leaves with a force of over 0.3 eV/Å, is relaxed again with it, and each cell's lowest state counts. That is done for the first pair of endings, and for any other that trails it by less than the first's bare slabs gain plus 0.15 J/m², and their ranking then counts each joined cell's gain too. Band edges are those of the unstrained bulk crystals in HSE06, plus any spin–orbit shift, lined up by the atoms' potentials in each slab's middle, and followed to the interface along any field there. The spin–orbit shifts of MgSiAs₂ are from r²SCAN in VASP.", "check_against_measurements": {"summary": "The valence offsets were compared with published measurements on 103 pairs, whatever face was measured, and the conduction offsets on 40, many of them derived from measured gaps. They were 0.91 and 0.93 eV off (root mean square). Half of the valence offsets were within 0.38 eV, but 19 missed by over 1 eV, and the worst by 3.9 eV. Sorted afterwards, those with a face that is said to be made neutral by a partly filled plane, or with a warning of a field, did no better than predicting no change, and those with a gap of over 6 eV were about 1.2 eV off. The work and the dipole are unchecked. About a fifth of the library was added after this comparison: most of its magnets, ordered alloys and semimetals, every crystal of over 24 atoms, and those with Pr, Nd or a noble gas.", "properties": {"valence offset": {"bar": "missed, with a mean error in a change of 0.92 eV, against a bar of 0.35 and 1.76 for predicting no change", "least_change_taken_as_resolved": "0.95 eV"}, "conduction offset": {"bar": "missed, with a mean error in a change of 0.70 eV, against a bar of 0.35 and 1.42 for predicting no change", "least_change_taken_as_resolved": "0.95 eV"}}}, "known_limit": "Our DFT code often warns that a k-mesh, which is shifted off Γ, lacks the crystal's symmetry. For 107 bulk crystals with that warning, the HSE06 gaps were within 0.1 eV of VASP's. Its effect on the slabs is untested.", "warnings": ["Nothing tests how far the two crystals would react in time, or whether this interface could be grown. Other faces, endings or oxygen contents can give very different values."], "caution": "Some of these results are doubtful; see the notes after them.", "substrate": {"formula": "MgSiAs2", "space_group": "I-42d", "lattice_lengths_A": [5.901, 5.901, 10.67], "face": "(001)", "cells_in_the_ending": 1, "outer_planes_before_relaxing": "As, MgSi at 1.3 Å, As₂ at 2.7 Å (the cut goes through a plane of As₂, and leaves it partly filled, with As)", "on_the_relaxed_bare_face": "each element's outermost atom lies at a depth of 0.0 Å for As, 1.3 Å for Mg and 1.6 Å for Si", "hse06_gap_eV": 1.76, "r2scan_rvv10_gap_without_spin_orbit_coupling_eV": 1.47, "spin_orbit_coupling_included": true, "bare_ionisation_energy_eV": null, "bare_electron_affinity_eV": null}, "film": {"formula": "C", "space_group": "Fd-3m", "lattice_lengths_A": [3.559, 3.559, 3.559], "face": "(100)", "cells_in_the_ending": 1, "outer_planes_before_relaxing": "C, C at 0.9 Å, C at 1.8 Å, C at 2.7 Å", "note": "The lattice lengths are the unstrained crystal's, and the bare levels the strained film's.", "hse06_gap_eV": 5.3, "r2scan_rvv10_gap_without_spin_orbit_coupling_eV": 4.34, "spin_orbit_coupling_included": false, "bare_ionisation_energy_eV": 6.84, "bare_electron_affinity_eV": 1.53}, "fit": "5 cells of C(100) on 1 of MgSiAs₂(001), with [031] along [100], in 34.8 Å² and 126 atoms; the film is strained by +4.9% and +4.9% in the plane and −1.2% along its normal", "values": {"valence_offset_eV": -1.2, "conduction_offset_eV": 2.35, "work_of_separation_J_per_m2": null, "shortest_distance_across_A": 1.9, "interface_dipole_eV": null, "alignment": "straddling (type I), with the lower conduction edge in MgSiAs₂ and the higher valence edge in MgSiAs₂"}, "standard_errors": {}, "definitions": {"valence_offset_eV": "The film's valence edge less the substrate's.", "conduction_offset_eV": "The film's conduction edge less the substrate's.", "work_of_separation_J_per_m2": "The energy to part the interface into two relaxed slabs, with the film still strained.", "shortest_distance_across_A": "The shortest distance between an atom of the substrate and one of the film.", "interface_dipole_eV": "How far joining raises the film's levels against the substrate's, from where a common vacuum level puts them."}, "search": ["MgSiAs₂ ends, before relaxing and in one cell of its face, in As, MgSi at 1.3 Å, As₂ at 2.7 Å (the cut goes through a plane of As₂, and leaves it partly filled, with As)", "C ends, before relaxing and in one cell of its face, in C, C at 0.9 Å, C at 1.8 Å, C at 2.7 Å", "the far face of C, away from the interface, is capped with hydrogen, which the count of atoms includes"], "other_endings": [], "bonding": "shortest distance across 1.90 Å (C–Si, the film's atom first); contacts within 1.17 times their covalent radii and 0.7 Å of both atoms' shortest: C–Si 5.7 per nm² at 1.90–2.00 Å, C–As 5.7 per nm² at 1.97–2.06 Å, C–Mg 2.9 per nm² at 2.19 Å", "structure": {"cell_A": [[5.901, 0.0, 0.0], [0.0, 5.901, 0.0], [0.0, 0.0, 53.76]], "symbols": "As Mg Si As As Mg Si As As Mg Si As As Mg Si As As Mg Si As As Mg Si As As Mg Si As As Mg Si As As Mg Si As C C C C C C C C C C C C C C C C H H C C C C C C C C C C C C C C C C H H C C C C C C C C C C C C C C C C H H C C C C C C C C C C C C C C C C H H C C C C C C C C C C C C C C C C H H", "substrate_atoms": 36, "positions_from_the_learned_potential_A": [[1.15, 3.68, 7.44], [0.34, 5.65, 8.86], [2.47, 3.3, 9.14], [1.7, 1.44, 10.3], [4.2, 4.5, 10.2], [5.84, 2.93, 11.55], [2.97, 0.0, 11.67], [4.43, 1.27, 12.99], [1.45, 4.61, 12.93], [2.95, 2.95, 14.29], [0.0, 0.0, 14.29], [4.64, 4.43, 15.62], [1.26, 1.48, 15.62], [2.95, 0.0, 16.95], [0.0, 2.95, 16.95], [1.48, 4.21, 18.29], [4.43, 1.69, 18.29], [0.0, 0.0, 19.62], [2.95, 2.95, 19.62], [1.69, 1.48, 20.96], [4.21, 4.43, 20.96], [0.0, 2.95, 22.29], [2.95, 0.0, 22.29], [4.43, 1.26, 23.62], [1.48, 4.64, 23.62], [2.95, 2.95, 24.96], [0.0, 0.0, 24.96], [4.65, 4.41, 26.23], [1.26, 1.46, 26.31], [2.92, 5.78, 27.62], [0.02, 3.01, 27.62], [1.57, 4.01, 29.02], [4.52, 1.57, 28.82], [0.47, 0.25, 30.14], [3.26, 2.64, 30.57], [4.21, 4.74, 30.89], [5.67, 1.03, 45.33], [4.95, 5.82, 44.5], [3.77, 0.51, 43.61], [4.36, 1.69, 42.74], [5.54, 1.1, 41.86], [4.95, 5.82, 40.98], [3.77, 0.51, 40.1], [4.36, 1.69, 39.22], [5.54, 1.1, 38.35], [4.95, 5.82, 37.47], [3.77, 0.51, 36.59], [4.37, 1.7, 35.7], [5.55, 1.1, 34.78], [4.95, 5.86, 33.89], [3.68, 0.58, 33.07], [3.92, 1.94, 32.28], [0.67, 0.58, 45.61], [5.26, 1.24, 46.32], [0.95, 3.39, 45.33], [0.22, 2.28, 44.5], [4.95, 2.87, 43.61], [5.54, 4.05, 42.74], [0.82, 3.46, 41.86], [0.23, 2.28, 40.98], [4.95, 2.87, 40.1], [5.54, 4.05, 39.22], [0.82, 3.46, 38.35], [0.23, 2.28, 37.47], [4.95, 2.87, 36.59], [5.55, 4.05, 35.7], [0.82, 3.42, 34.82], [0.24, 2.24, 33.87], [4.93, 2.91, 33.01], [5.41, 4.12, 32.27], [1.85, 2.95, 45.61], [0.54, 3.6, 46.32], [3.31, 2.21, 45.33], [2.58, 1.1, 44.5], [1.41, 1.69, 43.61], [2.0, 2.87, 42.74], [3.18, 2.28, 41.86], [2.59, 1.1, 40.98], [1.41, 1.69, 40.1], [2.0, 2.87, 39.22], [3.18, 2.28, 38.35], [2.59, 1.1, 37.47], [1.41, 1.69, 36.59], [2.0, 2.86, 35.72], [3.19, 2.29, 34.87], [2.59, 1.09, 34.04], [1.52, 1.6, 33.02], [2.43, 2.66, 32.3], [4.21, 1.77, 45.61], [2.9, 2.42, 46.32], [4.49, 4.57, 45.33], [3.76, 3.46, 44.5], [2.59, 4.05, 43.61], [3.18, 5.23, 42.74], [4.36, 4.64, 41.86], [3.77, 3.46, 40.98], [2.59, 4.05, 40.1], [3.18, 5.23, 39.22], [4.36, 4.64, 38.35], [3.77, 3.46, 37.47], [2.59, 4.05, 36.59], [3.18, 5.23, 35.72], [4.37, 4.67, 34.83], [3.78, 3.53, 34.0], [2.59, 4.04, 33.1], [2.82, 5.41, 32.29], [5.39, 4.13, 45.61], [4.08, 4.78, 46.32], [2.13, 5.75, 45.33], [1.4, 4.64, 44.5], [0.23, 5.23, 43.61], [0.82, 0.51, 42.74], [2.0, 5.82, 41.86], [1.41, 4.64, 40.98], [0.23, 5.23, 40.1], [0.82, 0.51, 39.22], [2.0, 5.82, 38.35], [1.41, 4.64, 37.47], [0.23, 5.23, 36.59], [0.82, 0.5, 35.7], [2.0, 5.8, 34.86], [1.4, 4.56, 33.97], [0.33, 5.16, 32.99], [1.3, 0.26, 32.18], [3.03, 5.31, 45.61], [1.72, 0.06, 46.32]], "relaxed_positions_A": [[1.15, 3.68, 7.44], [0.34, 5.65, 8.86], [2.47, 3.3, 9.14], [1.7, 1.44, 10.3], [4.2, 4.5, 10.2], [5.84, 2.93, 11.55], [2.97, 0.0, 11.67], [4.43, 1.27, 12.99], [1.45, 4.61, 12.93], [2.95, 2.95, 14.29], [0.0, 0.0, 14.29], [4.64, 4.43, 15.62], [1.26, 1.48, 15.62], [2.95, 0.0, 16.95], [0.0, 2.95, 16.95], [1.48, 4.21, 18.29], [4.43, 1.69, 18.29], [0.0, 0.0, 19.62], [2.95, 2.95, 19.62], [1.69, 1.48, 20.96], [4.21, 4.43, 20.96], [0.0, 2.95, 22.29], [2.95, 0.0, 22.29], [4.43, 1.26, 23.62], [1.48, 4.64, 23.62], [2.95, 2.95, 24.96], [0.0, 0.0, 24.96], [4.65, 4.4, 26.24], [1.27, 1.46, 26.32], [2.9, 5.74, 27.6], [0.01, 2.99, 27.63], [1.55, 4.0, 29.07], [4.48, 1.55, 28.84], [0.48, 0.3, 30.17], [3.24, 2.66, 30.59], [4.21, 4.77, 30.92], [5.71, 1.04, 45.36], [4.98, 5.82, 44.54], [3.81, 0.51, 43.65], [4.4, 1.69, 42.77], [5.58, 1.1, 41.9], [4.99, 5.82, 41.02], [3.81, 0.51, 40.14], [4.4, 1.69, 39.26], [5.58, 1.1, 38.38], [4.99, 5.82, 37.5], [3.81, 0.51, 36.62], [4.4, 1.7, 35.74], [5.59, 1.1, 34.81], [4.97, 5.87, 33.93], [3.72, 0.58, 33.11], [3.98, 1.94, 32.3], [0.71, 0.59, 45.65], [5.3, 1.24, 46.35], [0.99, 3.4, 45.36], [0.26, 2.28, 44.54], [4.99, 2.87, 43.65], [5.58, 4.05, 42.77], [0.86, 3.46, 41.9], [0.27, 2.28, 41.02], [4.99, 2.87, 40.14], [5.58, 4.05, 39.26], [0.86, 3.46, 38.38], [0.27, 2.28, 37.5], [4.99, 2.87, 36.62], [5.58, 4.05, 35.73], [0.86, 3.43, 34.85], [0.29, 2.24, 33.9], [4.99, 2.89, 33.03], [5.42, 4.14, 32.34], [1.89, 2.95, 45.65], [0.58, 3.6, 46.35], [3.35, 2.22, 45.36], [2.62, 1.1, 44.54], [1.45, 1.69, 43.65], [2.04, 2.87, 42.77], [3.22, 2.28, 41.9], [2.63, 1.1, 41.02], [1.45, 1.69, 40.14], [2.04, 2.87, 39.26], [3.22, 2.28, 38.38], [2.63, 1.1, 37.5], [1.45, 1.69, 36.62], [2.04, 2.87, 35.75], [3.22, 2.3, 34.89], [2.62, 1.1, 34.07], [1.56, 1.62, 33.06], [2.45, 2.68, 32.32], [4.25, 1.77, 45.65], [2.94, 2.42, 46.35], [4.53, 4.58, 45.36], [3.8, 3.46, 44.54], [2.63, 4.05, 43.65], [3.22, 5.23, 42.77], [4.4, 4.64, 41.9], [3.81, 3.46, 41.02], [2.63, 4.05, 40.14], [3.22, 5.23, 39.26], [4.4, 4.64, 38.38], [3.81, 3.46, 37.5], [2.63, 4.05, 36.62], [3.22, 5.24, 35.75], [4.42, 4.67, 34.86], [3.8, 3.55, 34.02], [2.63, 4.05, 33.13], [2.86, 5.41, 32.33], [5.43, 4.13, 45.65], [4.12, 4.78, 46.35], [2.17, 5.76, 45.36], [1.44, 4.64, 44.54], [0.27, 5.23, 43.65], [0.86, 0.51, 42.77], [2.04, 5.82, 41.9], [1.45, 4.64, 41.02], [0.27, 5.23, 40.14], [0.86, 0.51, 39.26], [2.04, 5.82, 38.38], [1.45, 4.64, 37.5], [0.27, 5.23, 36.62], [0.86, 0.5, 35.74], [2.04, 5.81, 34.9], [1.44, 4.57, 34.0], [0.37, 5.17, 33.03], [1.33, 0.28, 32.19], [3.07, 5.31, 45.65], [1.76, 0.06, 46.35]], "largest_force_eV_per_A": 0.28}, "spins_of_the_dangling_bonds": ["from a start with 2 µB on any atom with only two neighbours, and in our DFT code's spheres, the 5 atoms with dangling bonds on C's joining face keep 0.05 to 0.67 µB, of both signs, when it's bare, and 0.00 to 0.15 µB, of both signs, in the joined cell, which started with parallel spins", "spin on the dangling bonds of its joining face lowers C's bare slab by 0.17 J/m², once it's relaxed again", "starting the dangling bonds with spin lowers the joined cell by 0.01 J/m²"], "notes_on_the_results": {"warnings": ["The slab of MgSiAs₂ carries a field, by which its levels are put 0.27 eV higher at the interface than in its middle. The values are less sure for that.", "MgSiAs₂'s bare levels, and so the dipole, are those of its partly filled plane, and may be far from a real surface's. So may the line-up, where the crystals hardly bond.", "Alone, the slab of C has states deep in its gap, as a face that isn't fully reconstructed does. Its bare levels, the dipole and the work may therefore be far from a real surface's, and so may the line-up where the crystals hardly bond.", "The joined cell has next to no gap in r²SCAN, so the offsets depend on how the states there are filled.", "The dangling bonds' spins were started only in the collinear ways that the method names, on structures that were found without them. r²SCAN often favours magnetism too much, and the real face may have none.", "The bare face of C has an atom with only two neighbours. Such an atom's two spins can lie parallel or paired at nearly the same energy, with quite different levels."], "why_null": "Values of bare_ionisation_energy_eV, bare_electron_affinity_eV, interface_dipole_eV and work_of_separation_J_per_m2 that aren't known to be sound are left out."}, "run_times": ["structure search with the learned potential PET-MAD and D3 (126 atoms): 675 s on 16 vCPUs (AMD EPYC).", "r²SCAN+rVV10 potentials and edges of a bulk crystal in our DFT code, 2 runs (2 to 8 atoms): 7 to 14 s each on 16 vCPUs (AMD EPYC, Intel Xeon).", "HSE06 band edges of a bulk crystal in our DFT code, 2 runs (2 to 8 atoms): 4 to 16 s each on 16 vCPUs (AMD EPYC).", "r²SCAN+rVV10 relaxation of a slab in our DFT code, 3 runs (36 to 126 atoms): 54 to 732 s each on 16 vCPUs (Intel Xeon).", "r²SCAN+rVV10 single point of a slab in our DFT code, 3 runs (36 to 126 atoms): 21 to 156 s each on 16 vCPUs (Intel Xeon).", "r²SCAN+rVV10 single point of a slab, from further starts of its spins, in our DFT code, 6 runs (90 to 126 atoms): 66 to 639 s each on 16 vCPUs (Intel Xeon).", "r²SCAN+rVV10 relaxation of a slab, from further starts of its spins, in our DFT code, 5 runs (90 atoms): 838 to 1,420 s each on 16 vCPUs (Intel Xeon).", "HSE06 band edges of MgSiAs₂, at listed points and over the zone, in our DFT code (8 atoms): 13 s on 16 vCPUs (AMD EPYC).", "HSE06 band edges of C, at listed points and over the zone, in our DFT code (2 atoms): 6 s on 16 vCPUs (AMD EPYC)."]}